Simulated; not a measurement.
{"material": "Fm-3m MgO(100) on P6₃mc BeO(10-10)", "family": "junctions of semiconductors and insulators", "design": {"substrate": "BeO", "film": "MgO", "fit": 1}, "method": "One abrupt interface between two stoichiometric slabs in vacuum, at 0 K, with the film strained to the substrate. Indices are on the axes of each space group's standard setting. Each crystal was relaxed beforehand in r²SCAN+rVV10 in VASP. The learned potential PET-MAD ranked its faces and endings, and with D3 chose the arrangement, and but for magnetic metals and some other magnets set the film's thinning and inner displacements and each slab's far face, which DFT holds as they are. r²SCAN+rVV10 in our DFT code (PAW, 480 eV, dipole correction) relaxed up to 6 Å on each side of the interface, and the same atoms of each slab alone, for up to three pairs of endings. The values are those of the pair with the highest work of separation less the cost of its two cuts, which is the potential's less what the bare slabs gain in DFT. Band edges are those of the unstrained bulk crystals in HSE06, plus any spin–orbit shift from r²SCAN in VASP, lined up by the atoms' potentials in each slab's middle, and followed to the interface along any field there.", "check_against_measurements": {"summary": "The valence offsets were compared with published measurements on 103 pairs, whatever face was measured, and the conduction offsets on 40, many of them derived from measured gaps. They were 0.91 and 0.93 eV off (root mean square). Half of the valence offsets were within 0.38 eV, but 19 missed by over 1 eV, and the worst by 3.9 eV. Sorted afterwards, those with a face that is said to be made neutral by a partly filled plane, or with a warning of a field, did no better than predicting no change, and those with a gap of over 6 eV were about 1.2 eV off. The work and the dipole are unchecked. About a fifth of the library was added after this comparison: most of its magnets, ordered alloys and semimetals, every crystal of over 24 atoms, and those with Pr, Nd or a noble gas.", "properties": {"valence offset": {"bar": "missed, with a mean error in a change of 0.92 eV, against a bar of 0.35 and 1.76 for predicting no change", "least_change_taken_as_resolved": "0.95 eV"}, "conduction offset": {"bar": "missed, with a mean error in a change of 0.70 eV, against a bar of 0.35 and 1.42 for predicting no change", "least_change_taken_as_resolved": "0.95 eV"}}}, "known_limit": "Our DFT code often warns that a k-mesh, which is shifted off Γ, lacks the crystal's symmetry. For 107 bulk crystals with that warning, the HSE06 gaps were within 0.1 eV of VASP's. Its effect on the slabs is untested.", "warnings": ["Nothing tests how far the two crystals would react in time, or whether this interface could be grown. Other faces, endings or oxygen contents can give very different values."], "substrate": {"formula": "BeO", "space_group": "P6_3mc", "lattice_lengths_A": [2.689, 2.689, 4.366], "face": "(10-10)", "cells_in_the_ending": 1, "outer_planes_before_relaxing": "BeO, BeO at 0.8 Å, BeO at 2.3 Å", "on_the_relaxed_bare_face": "each element's outermost atom lies at a depth of 0.0 Å for O and 0.2 Å for Be", "hse06_gap_eV": 9.59, "r2scan_rvv10_gap_without_spin_orbit_coupling_eV": 8.51, "spin_orbit_coupling_included": false, "bare_ionisation_energy_eV": 8.48, "bare_electron_affinity_eV": -1.11}, "film": {"formula": "MgO", "space_group": "Fm-3m", "lattice_lengths_A": [4.185, 4.185, 4.185], "face": "(100)", "cells_in_the_ending": 1, "outer_planes_before_relaxing": "MgO, MgO at 2.1 Å", "on_the_relaxed_bare_face": "each element's outermost atom lies at a depth of 0.0 Å for O and 0.0 Å for Mg", "note": "The lattice lengths are the unstrained crystal's, and the bare levels the strained film's.", "hse06_gap_eV": 6.69, "r2scan_rvv10_gap_without_spin_orbit_coupling_eV": 5.78, "spin_orbit_coupling_included": false, "bare_ionisation_energy_eV": 6.31, "bare_electron_affinity_eV": -0.39}, "fit": "4 cells of MgO(100) on 3 of BeO(10-10), with [001] along [0001], in 35.2 Å² and 156 atoms; the film is strained by +4.3% and −3.6% in the plane and +0.2% along its normal", "values": {"valence_offset_eV": 0.48, "conduction_offset_eV": -2.42, "work_of_separation_J_per_m2": 0.85, "shortest_distance_across_A": 1.8, "interface_dipole_eV": -1.7, "alignment": "straddling (type I), with the lower conduction edge in MgO and the higher valence edge in MgO"}, "standard_errors": {}, "definitions": {"valence_offset_eV": "The film's valence edge less the substrate's.", "conduction_offset_eV": "The film's conduction edge less the substrate's.", "work_of_separation_J_per_m2": "The energy to part the interface into two relaxed slabs, with the film still strained.", "shortest_distance_across_A": "The shortest distance between an atom of the substrate and one of the film.", "interface_dipole_eV": "How far joining raises the film's levels against the substrate's, from where a common vacuum level puts them."}, "search": ["the learned potential PET-MAD, with D3's dispersion, relaxed 32 placings, and has a work of separation of 1.11 J/m² for this one", "BeO ends, before relaxing and in one cell of its face, in BeO, BeO at 0.8 Å, BeO at 2.3 Å", "MgO ends, before relaxing and in one cell of its face, in MgO, MgO at 2.1 Å"], "other_endings": [], "bonding": "shortest distance across 1.80 Å (O–Be, the film's atom first); contacts within 1.17 times their covalent radii and 0.7 Å of both atoms' shortest: O–Be 5.7 per nm² at 1.80 Å, Mg–O 5.7 per nm² at 2.09 Å", "structure": {"cell_A": [[0.0, 4.366, 0.0], [-8.066, 0.0, 0.0], [0.0, 0.0, 48.0]], "symbols": "Be O Be O Be O Be O Be O Be O Be O Be O Be O Be O Be O Be O Be O Be O Be O Be O Be O Be O Be O Be O Be O Be O Be O Be O Be O Be O Be O Be O Be O Be O Be O Be O Be O Be O Be O Be O Be O Be O Be O Be O Be O Be O Mg O Mg O Mg O Mg O Mg O Mg O Mg O Mg O Mg O Mg O Mg O Mg O Mg O Mg O Mg O Mg O Mg O Mg O Mg O Mg O Mg O Mg O Mg O Mg O Mg O Mg O Mg O Mg O Mg O Mg O Mg O Mg O Mg O Mg O Mg O Mg O", "substrate_atoms": 84, "positions_from_the_learned_potential_A": [[-2.69, 4.23, 7.38], [-2.69, 2.74, 7.15], [-4.03, 2.2, 7.79], [-4.04, 0.54, 7.85], [-4.03, 4.35, 9.48], [-4.03, 2.72, 9.45], [-2.69, 2.19, 10.2], [-2.69, 0.54, 10.21], [-2.69, 4.37, 11.76], [-2.69, 2.72, 11.76], [-4.03, 2.18, 12.54], [-4.03, 0.53, 12.54], [-4.03, 4.37, 14.09], [-4.03, 2.72, 14.09], [-2.69, 2.18, 14.86], [-2.69, 0.53, 14.86], [-2.69, 4.37, 16.42], [-2.69, 2.72, 16.42], [-4.03, 2.18, 17.19], [-4.03, 0.53, 17.19], [-4.01, 0.01, 18.75], [-4.0, 2.72, 18.77], [-5.34, 2.18, 19.44], [-5.36, 0.55, 19.46], [-2.69, 0.0, 21.23], [-2.69, 2.7, 21.36], [-4.17, 2.12, 21.92], [-4.11, 0.54, 21.83], [-0.0, 4.23, 7.38], [-0.0, 2.74, 7.15], [-1.35, 2.2, 7.79], [-1.35, 0.54, 7.85], [-1.34, 4.35, 9.48], [-1.35, 2.72, 9.45], [-0.0, 2.19, 10.2], [-0.0, 0.54, 10.21], [-0.0, 4.37, 11.76], [-0.0, 2.72, 11.76], [-1.34, 2.18, 12.54], [-1.34, 0.53, 12.54], [-1.34, 4.37, 14.09], [-1.34, 2.72, 14.09], [-0.0, 2.18, 14.86], [-0.0, 0.53, 14.86], [-0.0, 4.37, 16.42], [-0.0, 2.72, 16.42], [-1.34, 2.18, 17.19], [-1.34, 0.53, 17.19], [-1.37, 0.01, 18.75], [-1.38, 2.72, 18.77], [-2.69, 2.16, 19.59], [-2.69, 0.53, 19.58], [-8.06, 0.03, 21.02], [-0.0, 2.75, 21.03], [-1.21, 2.12, 21.91], [-1.27, 0.54, 21.83], [-5.38, 4.23, 7.38], [-5.38, 2.74, 7.15], [-6.72, 2.2, 7.79], [-6.72, 0.54, 7.85], [-6.72, 4.35, 9.48], [-6.72, 2.72, 9.45], [-5.38, 2.19, 10.2], [-5.38, 0.54, 10.21], [-5.38, 4.37, 11.76], [-5.38, 2.72, 11.76], [-6.72, 2.18, 12.54], [-6.72, 0.53, 12.54], [-6.72, 4.37, 14.09], [-6.72, 2.72, 14.09], [-5.38, 2.18, 14.86], [-5.38, 0.53, 14.86], [-5.38, 4.37, 16.42], [-5.38, 2.72, 16.42], [-6.72, 2.18, 17.19], [-6.72, 0.53, 17.19], [-6.72, 0.01, 18.72], [-6.72, 2.72, 18.74], [-0.04, 2.18, 19.44], [-0.01, 0.55, 19.46], [-5.38, 0.03, 21.02], [-5.37, 2.75, 21.03], [-6.72, 2.07, 21.31], [-6.72, 0.62, 21.63], [-2.69, 2.37, 40.83], [-2.69, 0.18, 40.85], [-2.69, 0.19, 38.74], [-2.69, 2.37, 38.72], [-2.69, 2.37, 36.65], [-2.69, 0.18, 36.63], [-2.68, 0.19, 34.55], [-0.67, 0.19, 34.55], [-2.68, 2.37, 32.45], [-2.68, 0.19, 32.45], [-2.68, 0.19, 30.35], [-4.7, 0.19, 30.35], [-2.68, 2.37, 28.26], [-2.69, 0.19, 28.29], [-2.69, 0.19, 26.15], [-2.69, 2.37, 26.17], [-2.69, 2.4, 24.13], [-2.69, 0.18, 24.21], [-6.72, 2.37, 40.83], [-6.72, 0.18, 40.85], [-6.72, 0.19, 38.74], [-6.72, 2.37, 38.72], [-6.72, 2.37, 36.65], [-6.72, 0.18, 36.63], [-6.72, 0.19, 34.55], [-4.7, 0.19, 34.55], [-6.72, 2.37, 32.45], [-6.72, 0.19, 32.45], [-6.72, 0.19, 30.35], [-0.67, 0.19, 30.35], [-6.72, 2.37, 28.25], [-6.72, 0.18, 28.28], [-6.72, 0.18, 26.13], [-6.72, 2.36, 26.13], [-6.72, 2.36, 24.06], [-6.72, 0.14, 24.17], [-4.7, 0.18, 40.83], [-4.7, 2.37, 40.85], [-4.7, 2.37, 38.74], [-4.7, 0.18, 38.72], [-4.7, 0.18, 36.65], [-4.7, 2.37, 36.63], [-4.7, 2.37, 34.55], [-2.68, 2.37, 34.55], [-4.7, 0.19, 32.45], [-4.7, 2.37, 32.45], [-4.7, 2.37, 30.35], [-6.72, 2.37, 30.35], [-4.7, 0.18, 28.25], [-4.7, 2.37, 28.27], [-4.7, 2.37, 26.18], [-4.7, 0.19, 26.2], [-4.67, 0.18, 23.78], [-4.65, 2.39, 23.69], [-0.67, 0.18, 40.83], [-0.67, 2.37, 40.85], [-0.67, 2.37, 38.74], [-0.67, 0.18, 38.72], [-0.67, 0.18, 36.65], [-0.67, 2.37, 36.63], [-0.67, 2.37, 34.55], [-6.72, 2.37, 34.55], [-0.67, 0.19, 32.45], [-0.67, 2.37, 32.45], [-0.67, 2.37, 30.35], [-2.68, 2.37, 30.35], [-0.67, 0.19, 28.25], [-0.67, 2.37, 28.27], [-0.67, 2.37, 26.18], [-0.67, 0.19, 26.2], [-0.7, 0.19, 23.78], [-0.72, 2.39, 23.69]], "relaxed_positions_A": [[-2.69, 4.23, 7.38], [-2.69, 2.74, 7.15], [-4.03, 2.2, 7.79], [-4.04, 0.54, 7.85], [-4.03, 4.35, 9.48], [-4.03, 2.72, 9.45], [-2.69, 2.19, 10.2], [-2.69, 0.54, 10.21], [-2.69, 4.37, 11.76], [-2.69, 2.72, 11.76], [-4.03, 2.18, 12.54], [-4.03, 0.53, 12.54], [-4.03, 4.37, 14.09], [-4.03, 2.72, 14.09], [-2.69, 2.18, 14.86], [-2.69, 0.53, 14.86], [-2.69, 4.37, 16.42], [-2.69, 2.72, 16.42], [-4.03, 2.18, 17.19], [-4.03, 0.53, 17.19], [-4.01, 0.01, 18.76], [-4.0, 2.72, 18.77], [-5.34, 2.18, 19.46], [-5.36, 0.54, 19.46], [-2.69, -0.0, 21.25], [-2.69, 2.7, 21.33], [-4.17, 2.12, 21.95], [-4.1, 0.53, 21.85], [-0.0, 4.23, 7.38], [-0.0, 2.74, 7.15], [-1.35, 2.2, 7.79], [-1.35, 0.54, 7.85], [-1.34, 4.35, 9.48], [-1.35, 2.72, 9.45], [-0.0, 2.19, 10.2], [0.0, 0.54, 10.21], [0.0, 4.37, 11.76], [0.0, 2.72, 11.76], [-1.34, 2.18, 12.54], [-1.34, 0.53, 12.54], [-1.34, 4.37, 14.09], [-1.34, 2.72, 14.09], [0.0, 2.18, 14.86], [0.0, 0.53, 14.86], [0.0, 4.37, 16.42], [0.0, 2.72, 16.42], [-1.34, 2.18, 17.19], [-1.34, 0.53, 17.19], [-1.37, 0.01, 18.76], [-1.38, 2.72, 18.77], [-2.69, 2.16, 19.62], [-2.69, 0.53, 19.58], [-8.07, 0.02, 21.04], [-0.0, 2.74, 21.03], [-1.21, 2.12, 21.95], [-1.27, 0.53, 21.85], [-5.38, 4.23, 7.38], [-5.38, 2.74, 7.15], [-6.72, 2.2, 7.79], [-6.72, 0.54, 7.85], [-6.72, 4.35, 9.48], [-6.72, 2.72, 9.45], [-5.38, 2.19, 10.2], [-5.38, 0.54, 10.21], [-5.38, 4.37, 11.76], [-5.38, 2.72, 11.76], [-6.72, 2.18, 12.54], [-6.72, 0.53, 12.54], [-6.72, 4.37, 14.09], [-6.72, 2.72, 14.09], [-5.38, 2.18, 14.86], [-5.38, 0.53, 14.86], [-5.38, 4.37, 16.42], [-5.38, 2.72, 16.42], [-6.72, 2.18, 17.19], [-6.72, 0.53, 17.19], [-6.72, 0.01, 18.73], [-6.72, 2.72, 18.74], [-0.04, 2.18, 19.46], [-0.01, 0.54, 19.46], [-5.38, 0.02, 21.04], [-5.38, 2.74, 21.03], [-6.72, 2.06, 21.34], [-6.72, 0.61, 21.64], [-2.69, 2.36, 40.92], [-2.69, 0.18, 40.94], [-2.69, 0.18, 38.83], [-2.69, 2.36, 38.81], [-2.69, 2.36, 36.74], [-2.69, 0.18, 36.72], [-2.69, 0.18, 34.64], [-0.67, 0.18, 34.64], [-2.69, 2.37, 32.54], [-2.69, 0.18, 32.54], [-2.69, 0.18, 30.44], [-4.7, 0.18, 30.44], [-2.69, 2.37, 28.35], [-2.69, 0.18, 28.35], [-2.69, 0.19, 26.22], [-2.69, 2.37, 26.23], [-2.69, 2.4, 24.19], [-2.69, 0.18, 24.26], [-6.72, 2.36, 40.92], [-6.72, 0.18, 40.94], [-6.72, 0.18, 38.83], [-6.72, 2.36, 38.81], [-6.72, 2.36, 36.74], [-6.72, 0.18, 36.72], [-6.72, 0.18, 34.64], [-4.7, 0.18, 34.64], [-6.72, 2.37, 32.54], [-6.72, 0.18, 32.54], [-6.72, 0.18, 30.44], [-0.67, 0.18, 30.44], [-6.72, 2.36, 28.35], [-6.72, 0.18, 28.35], [-6.72, 0.18, 26.19], [-6.72, 2.36, 26.18], [-6.72, 2.36, 24.12], [-6.72, 0.15, 24.22], [-4.7, 0.18, 40.92], [-4.7, 2.36, 40.94], [-4.71, 2.37, 38.83], [-4.71, 0.18, 38.81], [-4.7, 0.18, 36.74], [-4.7, 2.36, 36.72], [-4.7, 2.37, 34.64], [-2.69, 2.37, 34.64], [-4.7, 0.18, 32.54], [-4.7, 2.37, 32.54], [-4.7, 2.37, 30.44], [-6.72, 2.37, 30.44], [-4.71, 0.18, 28.34], [-4.71, 2.37, 28.34], [-4.71, 2.37, 26.28], [-4.71, 0.18, 26.26], [-4.67, 0.18, 23.83], [-4.64, 2.4, 23.67], [-0.67, 0.18, 40.92], [-0.67, 2.36, 40.94], [-0.67, 2.37, 38.83], [-0.67, 0.18, 38.81], [-0.67, 0.18, 36.74], [-0.67, 2.36, 36.72], [-0.67, 2.37, 34.64], [-6.72, 2.37, 34.64], [-0.67, 0.18, 32.54], [-0.67, 2.37, 32.54], [-0.67, 2.37, 30.44], [-2.69, 2.37, 30.44], [-0.67, 0.18, 28.34], [-0.67, 2.37, 28.34], [-0.67, 2.37, 26.28], [-0.67, 0.18, 26.26], [-0.71, 0.18, 23.83], [-0.73, 2.4, 23.67]], "largest_force_eV_per_A": 0.056}, "run_times": ["structure search with the learned potential PET-MAD and D3 (156 atoms): 262 s on 16 vCPUs (AMD EPYC).", "r²SCAN+rVV10 potentials and edges of a bulk crystal in our DFT code, 2 runs (2 to 4 atoms): 3 to 6 s each on 16 vCPUs (AMD EPYC, Intel Xeon).", "HSE06 band edges of a bulk crystal in our DFT code, 2 runs (2 to 4 atoms): 4 s each on 16 vCPUs (AMD EPYC).", "r²SCAN+rVV10 relaxation of a slab in our DFT code, 3 runs (72 to 156 atoms): 29 to 205 s each on 16 vCPUs (AMD EPYC).", "r²SCAN+rVV10 single point of a slab in our DFT code, 3 runs (72 to 156 atoms): 24 to 128 s each on 16 vCPUs (AMD EPYC)."]}